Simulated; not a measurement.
{"material": "amorphous Si₅₃La₄₇ oxide", "family": "silicate, aluminate and oxynitride glasses", "design": {"Al": 0, "Mg": 0, "Sr": 0, "La": 47, "Y": 0, "Sc": 0, "Ta": 0, "Ti": 0, "nitrogen": 0}, "nominal_atomic_percent": {"Si": 19.17, "La": 17.0, "O": 63.83}, "method": "One small cell of this glass, which a learned potential quenched from the melt. r²SCAN in the DFT code relaxed the atoms without spin, in a cell whose volume the potential had set, and HSE06 was run on the result. A gap lies between a cell's highest filled and lowest empty levels at Γ, so tail and defect states count. The formation energy is from the elements' crystals and O₂ and N₂ molecules, with no correction. The quench is many orders of magnitude faster than any real melt's, and the glass has no hydrogen or pores, so a deposited film may be denser or lighter. This composition may crystallise or unmix when it is really melted.", "check_against_measurements": "None of these values has been checked against measurements.", "atoms_in_the_cell": {"La": 14, "O": 53, "Si": 16}, "shows_crystalline_order": false, "formation_energy_ev_per_atom": -3.311, "r2scan_gap_ev": 4.646, "hse06_gap_ev": 5.777, "relaxation": {"converged": true, "steps": 9, "energy_change_ev": -0.124, "largest_force_left_ev_per_angstrom": 0.042}, "structure_from_the_learned_potential": {"cubic_cell_side_angstrom": 10.71, "positions_angstrom": {"La": [[1.926, 10.084, 3.543], [1.971, 6.518, 1.319], [7.496, 4.789, 8.419], [9.842, 3.515, 1.414], [3.337, 3.523, 9.624], [5.271, 8.468, 7.74], [6.985, 2.885, 4.456], [5.544, 0.65, 1.269], [0.062, 7.168, 4.269], [9.646, 8.31, 8.024], [2.271, 0.315, 7.207], [8.646, 10.397, 3.691], [10.409, 10.653, 0.454], [4.31, 6.752, 4.489]], "O": [[3.34, 9.397, 8.712], [0.363, 3.468, 5.709], [9.063, 6.373, 9.396], [4.724, 1.731, 5.488], [1.605, 3.559, 0.839], [10.383, 6.146, 1.016], [0.996, 5.964, 6.51], [6.279, 2.792, 1.868], [8.296, 6.712, 4.272], [8.206, 6.615, 6.906], [1.523, 7.48, 8.66], [9.119, 1.759, 5.063], [6.149, 5.082, 4.488], [8.124, 4.556, 2.905], [0.977, 0.859, 5.18], [7.972, 7.165, 1.036], [2.268, 7.724, 3.5], [8.645, 0.741, 8.87], [3.971, 1.831, 7.959], [6.25, 6.938, 2.821], [2.703, 4.522, 5.201], [6.176, 3.287, 6.873], [1.351, 0.972, 1.808], [7.502, 9.247, 8.158], [1.133, 8.507, 6.288], [6.938, 9.422, 2.045], [8.894, 8.735, 5.588], [6.453, 0.438, 4.271], [6.232, 7.858, 5.614], [6.311, 0.698, 7.404], [5.394, 7.788, 0.533], [10.496, 2.073, 10.005], [5.72, 6.448, 8.996], [3.443, 7.085, 6.749], [3.575, 5.908, 10.412], [0.883, 10.015, 8.962], [3.459, 5.277, 2.826], [6.256, 10.677, 9.939], [9.762, 8.534, 10.459], [8.035, 3.885, 0.075], [10.522, 9.145, 3.031], [0.897, 5.042, 3.292], [9.098, 1.201, 1.957], [2.558, 2.813, 3.161], [10.663, 1.416, 7.353], [2.056, 3.842, 7.76], [9.082, 3.303, 8.001], [4.118, 0.214, 3.225], [3.558, 1.872, 0.72], [5.896, 5.251, 0.743], [4.097, 9.946, 5.653], [1.996, 8.732, 0.343], [5.679, 3.223, 9.934]], "Si": [[2.286, 2.287, 1.622], [7.801, 7.517, 5.649], [4.876, 0.284, 4.667], [7.182, 0.057, 8.65], [1.534, 4.384, 6.372], [5.131, 6.329, 10.499], [9.322, 7.012, 0.143], [9.72, 1.99, 8.609], [6.487, 3.728, 0.549], [1.982, 8.9, 9.465], [1.884, 7.281, 7.049], [10.568, 1.911, 5.76], [2.355, 4.371, 3.588], [7.222, 5.751, 3.472], [6.674, 7.926, 1.571], [5.299, 1.96, 7.05]]}}, "structure_relaxed_by_dft": {"cubic_cell_side_angstrom": 10.71, "positions_angstrom": {"La": [[1.933, 10.105, 3.5], [1.977, 6.465, 1.297], [7.488, 4.777, 8.45], [9.846, 3.505, 1.42], [3.351, 3.493, 9.628], [5.297, 8.418, 7.775], [6.943, 2.88, 4.483], [5.585, 0.641, 1.243], [0.054, 7.185, 4.195], [9.64, 8.271, 8.059], [2.242, 0.246, 7.18], [8.662, 10.429, 3.714], [10.371, 10.647, 0.465], [4.292, 6.747, 4.484]], "O": [[3.337, 9.347, 8.686], [0.383, 3.471, 5.723], [9.122, 6.329, 9.401], [4.753, 1.748, 5.461], [1.659, 3.592, 0.838], [10.349, 6.165, 1.088], [0.987, 6.008, 6.438], [6.291, 2.768, 1.881], [8.311, 6.682, 4.334], [8.116, 6.661, 6.968], [1.521, 7.46, 8.63], [9.106, 1.806, 5.076], [6.156, 5.091, 4.538], [8.119, 4.541, 2.944], [0.932, 0.867, 5.142], [7.93, 7.135, 0.969], [2.28, 7.737, 3.472], [8.663, 0.717, 8.915], [3.949, 1.783, 7.944], [6.291, 6.927, 2.852], [2.706, 4.533, 5.192], [6.094, 3.355, 6.897], [1.329, 0.999, 1.779], [7.498, 9.278, 8.094], [1.177, 8.553, 6.259], [6.968, 9.405, 2.03], [8.942, 8.716, 5.583], [6.449, 0.424, 4.236], [6.237, 7.928, 5.585], [6.359, 0.782, 7.382], [5.332, 7.766, 0.624], [10.507, 2.079, 10.008], [5.746, 6.48, 9.075], [3.448, 7.087, 6.717], [3.591, 5.846, 10.423], [0.887, 9.985, 8.964], [3.471, 5.269, 2.832], [6.245, 10.679, 9.888], [9.754, 8.512, 10.465], [8.036, 3.896, 0.097], [10.52, 9.182, 2.985], [0.909, 5.021, 3.268], [9.081, 1.205, 1.963], [2.541, 2.795, 3.165], [10.674, 1.414, 7.357], [2.064, 3.958, 7.773], [9.026, 3.244, 7.98], [4.126, 0.218, 3.195], [3.576, 1.857, 0.729], [5.899, 5.244, 0.808], [4.069, 9.968, 5.615], [2.001, 8.677, 0.327], [5.697, 3.243, 9.952]], "Si": [[2.298, 2.291, 1.611], [7.802, 7.55, 5.669], [4.872, 0.296, 4.64], [7.189, 0.078, 8.615], [1.54, 4.421, 6.369], [5.13, 6.31, 10.559], [9.321, 6.993, 0.147], [9.715, 1.978, 8.615], [6.49, 3.73, 0.581], [1.984, 8.867, 9.456], [1.888, 7.302, 7.017], [10.559, 1.925, 5.765], [2.364, 4.355, 3.58], [7.234, 5.742, 3.521], [6.67, 7.91, 1.581], [5.275, 1.986, 7.049]]}}, "run_times": ["a learned potential's quench at 7 K/ps in LAMMPS, 4 melts to a run, 4 runs (398 to 401 atoms): 2,979 to 4,311 s each on 4 vCPUs (AMD EPYC).", "a learned potential's quench of 6 small cells in LAMMPS (80 atoms): 288 s on 4 vCPUs (AMD EPYC).", "r²SCAN relaxation, 6 runs (80 to 83 atoms): 33 to 93 s each on 16 vCPUs (AMD EPYC, Intel Xeon).", "r²SCAN single point, 6 runs (80 to 83 atoms): 6 to 13 s each on 16 vCPUs (AMD EPYC, Intel Xeon).", "HSE06 single point, 6 runs (80 to 83 atoms): 16 to 27 s each on 16 vCPUs (AMD EPYC, Intel Xeon)."]}